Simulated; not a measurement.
{"series": "The size of Cu on a site of Ge in crystals with a gap, at the charge -1", "what_changes": "the host", "about": "These values are gathered from the members' own records, and the series may have further members that aren't given here. A pair of members is compared in the methods that have both. The methods disagree on it if two put it in opposite orders, each by more than any stated margin, and it's otherwise too close to tell if one is within that margin. Signs are counted likewise. A percentage is null where the mean size is within the margin. Agreement between methods doesn't show that they're right.", "quantities": [{"quantity": "the relaxation volume with the Fermi level tied to the valence band's edge, in Å³", "methods_and_checks": ["Plane-wave PAW DFT, from supercells' stresses, with each method on its own lattice. Against measurements, and as a share of their mean size, HSE06 missed the volumes of 12 dopants in Si, Ge, GaAs and diamond by 20% on average, the pressure shifts of 16 levels in Si, Ge, GaAs and InP by 19%, and the traceless dipoles of 6 defects in Si and diamond by 26%, with every clear sign right. Most of those levels' shifts are largely the band's own. No other host was checked, and so no oxide or nitride."], "members": [{"member": "germanium", "note": "This volume may depend on the supercell."}, {"member": "rutile GeO2", "HSE06": 2.2, "DD-r²SCAN": 2.1, "r²SCAN": 2.4}]}]}